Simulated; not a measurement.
{"formula": "La2SiO4(CO3)", "space_group": "P-1", "property": "Bader charges", "method": {"name": "r²SCAN, with Bader's analysis of the density", "program": "our DFT code", "known_error": "In our tests on over 100 crystals, our DFT code's and VASP's mean charges of an element differed by 0.01 e in the median, and by about 0.3 e at most, in perchlorates, where our DFT code's match a calculation with all the electrons."}, "notes": ["Sites are numbered by element in the order of the structure's list, and are given only where an element's atoms differ by 0.05 e or more.", "A Bader charge is not an oxidation state: in a salt it's usually smaller, and in an alloy it also counts how the atoms share the space.", "Our own script averages the atoms' charges, and gives any maximum of the density on a bond between two like atoms of a non-metal or metalloid to those atoms.", "The remaining notes are on the crystal's structure and ground state.", "The gap in r²SCAN is typically 20 to 30% too narrow, by our tests."], "values": {"mean_charges_e": {"La": 2.28, "Si": 3.3, "C": 2.4, "O": -1.46}, "charges_of_unlike_sites_e": {"O1": -1.57, "O2": -1.56, "O3": -1.32, "O4": -1.33, "O5": -1.58, "O6": -1.56, "O7": -1.32}, "mean_basin_volumes_Å3": {"La": 17.9, "Si": 2.9, "C": 2.8, "O": 14.3}}, "structure": {"cell": {"a": 6.751, "b": 6.759, "c": 7.028, "alpha": 94.42, "beta": 117.38, "gamma": 90.76}, "sites": [["La", "2i", 0.2177, 0.361, 0.2888], ["La", "2i", 0.2496, 0.0956, 0.7886], ["Si", "2i", 0.2471, 0.8502, 0.2711], ["C", "2i", 0.3155, 0.5969, 0.7666], ["O", "2i", 0.0141, 0.723, 0.1013], ["O", "2i", 0.1628, 0.0181, 0.3987], ["O", "2i", 0.1735, 0.7255, 0.7531], ["O", "2i", 0.2407, 0.4244, 0.6617], ["O", "2i", 0.3647, 0.9706, 0.1539], ["O", "2i", 0.4036, 0.6916, 0.4278], ["O", "2i", 0.475, 0.3613, 0.1201]], "relaxed_in": "r²SCAN", "starting_structure": "a guess, made by putting other elements into another crystal's structure, and relaxing or resizing it with learned potentials"}, "ground_state": {"method": "r²SCAN", "program": "our DFT code", "energy_above_hull_meV_per_atom": 0, "magnetic_order": "none"}, "run_times": {"this_property": ["Our DFT code, r²SCAN single point with Bader charges (22 atoms, 150 k-points): 21 s on 16 vCPUs (AMD EPYC)."]}}